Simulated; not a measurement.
{"material": "Cmc2₁ Rb₂Se₃(110) on R3m MoS₂(0001)", "family": "junctions of semiconductors and insulators", "design": {"substrate": "MoS2 R3m", "film": "Rb2Se3", "fit": 1}, "method": "One abrupt interface between two stoichiometric slabs in vacuum, at 0 K, with the film strained to the substrate. Indices are on the axes of each space group's standard setting. Each crystal was relaxed beforehand in r²SCAN+rVV10 in VASP. The learned potential PET-MAD ranked its faces and endings, and with D3 chose the arrangement, and but for magnetic metals and some other magnets set the film's thinning and inner displacements and each slab's far face, which DFT holds as they are. r²SCAN+rVV10 in our DFT code (PAW, 480 eV, dipole correction) relaxed up to 6 Å on each side of the interface, and the same atoms of each slab alone, for up to three pairs of endings. The values are those of the pair with the highest work of separation less the cost of its two cuts, which is the potential's less what the bare slabs gain in DFT. Band edges are those of the unstrained bulk crystals in HSE06, plus any spin–orbit shift from r²SCAN in VASP, lined up by the atoms' potentials in each slab's middle, and followed to the interface along any field there.", "check_against_measurements": {"summary": "The valence offsets were compared with published measurements on 103 pairs, whatever face was measured, and the conduction offsets on 40, many of them derived from measured gaps. They were 0.91 and 0.93 eV off (root mean square). Half of the valence offsets were within 0.38 eV, but 19 missed by over 1 eV, and the worst by 3.9 eV. Sorted afterwards, those with a face that is said to be made neutral by a partly filled plane, or with a warning of a field, did no better than predicting no change, and those with a gap of over 6 eV were about 1.2 eV off. The work and the dipole are unchecked. About a fifth of the library was added after this comparison: most of its magnets, ordered alloys and semimetals, every crystal of over 24 atoms, and those with Pr, Nd or a noble gas.", "properties": {"valence offset": {"bar": "missed, with a mean error in a change of 0.92 eV, against a bar of 0.35 and 1.76 for predicting no change", "least_change_taken_as_resolved": "0.95 eV"}, "conduction offset": {"bar": "missed, with a mean error in a change of 0.70 eV, against a bar of 0.35 and 1.42 for predicting no change", "least_change_taken_as_resolved": "0.95 eV"}}}, "known_limit": "Our DFT code often warns that a k-mesh, which is shifted off Γ, lacks the crystal's symmetry. For 107 bulk crystals with that warning, the HSE06 gaps were within 0.1 eV of VASP's. Its effect on the slabs is untested.", "warnings": ["Nothing tests how far the two crystals would react in time, or whether this interface could be grown. Other faces, endings or oxygen contents can give very different values."], "substrate": {"formula": "MoS2", "space_group": "R3m", "lattice_lengths_A": [3.178, 3.178, 18.608], "face": "(0001)", "cells_in_the_ending": 1, "outer_planes_before_relaxing": "S, Mo at 1.6 Å", "on_the_relaxed_bare_face": "each element's outermost atom lies at a depth of 0.0 Å for S and 1.6 Å for Mo", "hse06_gap_eV": 1.41, "r2scan_rvv10_gap_without_spin_orbit_coupling_eV": 1.02, "spin_orbit_coupling_included": true, "bare_ionisation_energy_eV": 5.74, "bare_electron_affinity_eV": 4.33}, "film": {"formula": "Rb2Se3", "space_group": "Cmc2_1", "lattice_lengths_A": [7.808, 10.818, 7.88], "face": "(110)", "cells_in_the_ending": 1, "outer_planes_before_relaxing": "RbSe, Se at 1.3 Å, RbSe at 2.1 Å", "on_the_relaxed_bare_face": "each element's outermost atom lies at a depth of 0.0 Å for Se and 0.2 Å for Rb", "note": "The lattice lengths are the unstrained crystal's, and the bare levels the strained film's.", "hse06_gap_eV": 1.54, "r2scan_rvv10_gap_without_spin_orbit_coupling_eV": 0.94, "spin_orbit_coupling_included": true, "bare_ionisation_energy_eV": 4.47, "bare_electron_affinity_eV": 2.93}, "fit": "2 cells of Rb₂Se₃(110) on 12 of MoS₂(0001), with [1-10] along [1-210], in 104.9 Å² and 224 atoms; the film is strained by +4.8% and −4.7% in the plane and +0.4% along its normal", "values": {"valence_offset_eV": 0.58, "conduction_offset_eV": 0.72, "work_of_separation_J_per_m2": 0.23, "shortest_distance_across_A": 2.98, "interface_dipole_eV": -0.68, "alignment": "staggered (type II), with the lower conduction edge in MoS₂ and the higher valence edge in Rb₂Se₃"}, "standard_errors": {}, "definitions": {"valence_offset_eV": "The film's valence edge less the substrate's.", "conduction_offset_eV": "The film's conduction edge less the substrate's.", "work_of_separation_J_per_m2": "The energy to part the interface into two relaxed slabs, with the film still strained.", "shortest_distance_across_A": "The shortest distance between an atom of the substrate and one of the film.", "interface_dipole_eV": "How far joining raises the film's levels against the substrate's, from where a common vacuum level puts them."}, "search": ["the learned potential PET-MAD, with D3's dispersion, relaxed 32 placings, and has a work of separation of 0.29 J/m² for this one", "MoS₂ ends, before relaxing and in one cell of its face, in S, Mo at 1.6 Å", "Rb₂Se₃ ends, before relaxing and in one cell of its face, in RbSe, Se at 1.3 Å, RbSe at 2.1 Å"], "other_endings": [], "bonding": "shortest distance across 2.98 Å (Se–S, the film's atom first); contacts within 1.17 times their covalent radii and 0.7 Å of both atoms' shortest: Rb–S 3.8 per nm² at 3.28–3.61 Å", "structure": {"cell_A": [[-6.355, 0.0, 0.0], [0.0, -16.511, 0.0], [0.0, 0.0, 64.0]], "symbols": "S Mo S S Mo S S Mo S S Mo S S Mo S S Mo S S Mo S S Mo S S Mo S S Mo S S Mo S S Mo S S Mo S S Mo S S Mo S S Mo S S Mo S S Mo S S Mo S S Mo S S Mo S S Mo S S Mo S S Mo S S Mo S S Mo S S Mo S S Mo S S Mo S S Mo S S Mo S S Mo S S Mo S S Mo S S Mo S S Mo S S Mo S S Mo S S Mo S S Mo S S Mo S S Mo S S Mo S S Mo S S Mo S S Mo S S Mo S S Mo S Rb Se Se Rb Se Se Rb Se Se Rb Rb Se Se Rb Se Se Rb Se Se Rb Rb Se Se Rb Se Se Rb Se Se Rb Rb Se Se Rb Se Se Rb Se Se Rb Rb Se Se Rb Se Se Rb Se Se Rb Rb Se Se Rb Se Se Rb Se Se Rb Rb Se Se Rb Se Se Rb Se Se Rb Rb Se Se Rb Se Se Rb Se Se Rb", "substrate_atoms": 144, "positions_from_the_learned_potential_A": [[-3.18, -12.83, 7.51], [-3.18, -11.0, 9.06], [-3.18, -12.83, 10.62], [-4.77, -13.76, 13.65], [-4.77, -11.92, 15.21], [-4.77, -13.76, 16.76], [-4.77, -11.92, 19.86], [-3.18, -12.84, 21.41], [-4.77, -11.92, 22.97], [-3.18, -12.85, 26.0], [-3.17, -11.01, 27.56], [-3.19, -12.85, 29.1], [-0.0, -12.83, 7.51], [-0.0, -11.0, 9.06], [-0.0, -12.83, 10.62], [-1.59, -13.76, 13.65], [-1.59, -11.92, 15.21], [-1.59, -13.76, 16.76], [-1.59, -11.92, 19.86], [-0.0, -12.84, 21.41], [-1.59, -11.92, 22.97], [-0.01, -12.84, 26.0], [-0.0, -11.01, 27.56], [-0.01, -12.85, 29.1], [-1.59, -10.08, 7.51], [-1.59, -8.25, 9.06], [-1.59, -10.08, 10.62], [-3.18, -11.01, 13.65], [-3.18, -9.17, 15.21], [-3.18, -11.01, 16.76], [-3.18, -9.17, 19.86], [-1.59, -10.09, 21.41], [-3.18, -9.17, 22.97], [-1.59, -10.1, 26.0], [-1.58, -8.27, 27.55], [-1.59, -10.09, 29.12], [-3.18, -7.33, 7.51], [-3.18, -5.5, 9.06], [-3.18, -7.33, 10.62], [-4.77, -8.26, 13.65], [-4.77, -6.42, 15.21], [-4.77, -8.26, 16.76], [-4.77, -6.42, 19.86], [-3.18, -7.34, 21.41], [-4.77, -6.42, 22.97], [-3.17, -7.36, 25.99], [-3.15, -5.52, 27.53], [-3.16, -7.34, 29.1], [-4.77, -10.08, 7.51], [-4.77, -8.25, 9.06], [-4.77, -10.08, 10.62], [0.0, -11.01, 13.65], [-0.0, -9.17, 15.21], [-6.36, -11.01, 16.76], [0.0, -9.17, 19.86], [-4.77, -10.09, 21.41], [-6.36, -9.17, 22.97], [-4.76, -10.1, 26.01], [-4.75, -8.27, 27.56], [-4.76, -10.1, 29.12], [-0.0, -7.33, 7.51], [-0.0, -5.5, 9.06], [-0.0, -7.33, 10.62], [-1.59, -8.26, 13.65], [-1.59, -6.42, 15.21], [-1.59, -8.26, 16.76], [-1.59, -6.42, 19.86], [-0.0, -7.34, 21.41], [-1.59, -6.42, 22.97], [-6.34, -7.37, 25.99], [-6.34, -5.52, 27.52], [-6.34, -7.34, 29.1], [-1.59, -4.58, 7.51], [-1.59, -2.74, 9.06], [-1.59, -4.58, 10.62], [-3.18, -5.5, 13.65], [-3.18, -3.67, 15.21], [-3.18, -5.5, 16.76], [-3.18, -3.67, 19.86], [-1.59, -4.59, 21.41], [-3.18, -3.67, 22.97], [-1.57, -4.59, 25.97], [-1.58, -2.76, 27.54], [-1.56, -4.61, 29.07], [-3.18, -1.83, 7.51], [-3.18, -16.5, 9.06], [-3.18, -1.82, 10.62], [-4.77, -2.75, 13.65], [-4.77, -0.92, 15.21], [-4.77, -2.75, 16.76], [-4.77, -0.92, 19.86], [-3.18, -1.83, 21.41], [-4.77, -0.92, 22.97], [-3.17, -1.83, 25.99], [-3.17, -0.02, 27.56], [-3.17, -1.85, 29.1], [-4.77, -4.58, 7.51], [-4.77, -2.74, 9.06], [-4.77, -4.58, 10.62], [0.0, -5.5, 13.65], [-0.0, -3.67, 15.21], [-6.36, -5.5, 16.76], [0.0, -3.67, 19.86], [-4.77, -4.59, 21.41], [-6.36, -3.67, 22.97], [-4.74, -4.59, 25.98], [-4.75, -2.75, 27.53], [-4.74, -4.59, 29.06], [-0.0, -1.83, 7.51], [-0.0, -16.5, 9.06], [-0.0, -1.82, 10.62], [-1.59, -2.75, 13.65], [-1.59, -0.92, 15.21], [-1.59, -2.75, 16.76], [-1.59, -0.92, 19.86], [-0.0, -1.83, 21.41], [-1.59, -0.92, 22.97], [-6.35, -1.84, 25.99], [-6.35, -0.02, 27.56], [-6.34, -1.85, 29.1], [-1.59, -15.58, 7.51], [-1.59, -13.75, 9.06], [-1.59, -15.58, 10.62], [-3.18, 0.0, 13.65], [-3.18, -14.68, 15.21], [-3.18, -16.51, 16.76], [-3.18, -14.68, 19.86], [-1.59, -15.59, 21.41], [-3.18, -14.68, 22.97], [-1.58, -15.6, 26.01], [-1.6, -13.77, 27.56], [-1.58, -15.61, 29.11], [-4.77, -15.58, 7.51], [-4.77, -13.75, 9.06], [-4.77, -15.58, 10.62], [-0.0, 0.0, 13.65], [-0.0, -14.68, 15.21], [-6.36, -16.51, 16.76], [0.0, -14.68, 19.86], [-4.77, -15.59, 21.41], [-6.36, -14.68, 22.97], [-4.76, -15.61, 26.0], [-4.77, -13.77, 27.55], [-4.76, -15.61, 29.11], [-4.29, -9.3, 56.27], [-1.12, -8.29, 56.49], [-6.25, -6.83, 55.09], [-0.91, -2.89, 54.31], [-4.14, -3.94, 54.24], [-5.73, -8.11, 53.15], [-2.6, -6.95, 53.17], [-3.62, -2.55, 52.36], [-2.09, -3.93, 51.13], [-5.3, -5.29, 51.01], [-0.23, -9.42, 50.06], [-3.44, -8.06, 49.95], [-1.92, -6.69, 48.72], [-2.98, -2.85, 47.99], [-6.22, -3.96, 47.82], [-1.32, -8.1, 46.89], [-4.56, -6.98, 46.73], [-5.61, -2.55, 46.0], [-4.09, -3.93, 44.77], [-0.95, -5.29, 44.65], [-2.23, -9.42, 43.7], [-5.44, -8.06, 43.59], [-3.92, -6.69, 42.36], [-4.98, -2.85, 41.63], [-1.87, -3.96, 41.46], [-3.32, -8.1, 40.53], [-0.2, -6.98, 40.37], [-1.26, -2.55, 39.64], [-6.09, -3.93, 38.41], [-2.95, -5.29, 38.29], [-4.23, -9.42, 37.35], [-1.09, -8.06, 37.24], [-5.94, -6.68, 36.0], [-0.59, -2.81, 35.21], [-3.83, -4.04, 35.3], [-5.34, -8.1, 34.17], [-2.2, -7.11, 33.86], [-3.39, -2.62, 33.43], [-2.07, -3.93, 32.02], [-5.26, -5.22, 32.19], [-4.29, -1.04, 56.27], [-1.12, -0.04, 56.49], [-6.25, -15.08, 55.09], [-0.91, -11.15, 54.31], [-4.14, -12.2, 54.24], [-5.73, -16.37, 53.15], [-2.6, -15.21, 53.17], [-3.62, -10.81, 52.36], [-2.09, -12.18, 51.13], [-5.3, -13.55, 51.01], [-0.23, -1.17, 50.06], [-3.44, -16.31, 49.95], [-1.92, -14.94, 48.72], [-2.98, -11.11, 47.99], [-6.22, -12.22, 47.82], [-1.32, -16.36, 46.89], [-4.56, -15.23, 46.73], [-5.61, -10.8, 46.0], [-4.09, -12.18, 44.77], [-0.95, -13.55, 44.65], [-2.23, -1.17, 43.7], [-5.44, -16.31, 43.59], [-3.92, -14.94, 42.36], [-4.98, -11.11, 41.63], [-1.87, -12.22, 41.46], [-3.32, -16.36, 40.53], [-0.2, -15.23, 40.37], [-1.26, -10.8, 39.64], [-6.09, -12.18, 38.41], [-2.95, -13.55, 38.29], [-4.23, -1.17, 37.35], [-1.09, -16.31, 37.24], [-5.91, -14.92, 36.04], [-0.5, -11.11, 35.21], [-3.73, -12.27, 35.2], [-5.25, -16.33, 34.24], [-2.08, -15.34, 33.86], [-3.18, -10.96, 33.29], [-1.63, -12.25, 32.11], [-4.88, -13.56, 32.0]], "relaxed_positions_A": [[-3.18, -12.83, 7.51], [-3.18, -11.0, 9.06], [-3.18, -12.83, 10.62], [-4.77, -13.76, 13.65], [-4.77, -11.92, 15.21], [-4.77, -13.76, 16.76], [-4.77, -11.92, 19.86], [-3.18, -12.84, 21.41], [-4.77, -11.92, 22.97], [-3.18, -12.85, 26.03], [-3.17, -11.02, 27.59], [-3.19, -12.85, 29.14], [-0.0, -12.83, 7.51], [-0.0, -11.0, 9.06], [-0.0, -12.83, 10.62], [-1.59, -13.76, 13.65], [-1.59, -11.92, 15.21], [-1.59, -13.76, 16.76], [-1.59, -11.92, 19.86], [0.0, -12.84, 21.41], [-1.59, -11.92, 22.97], [-0.01, -12.84, 26.04], [-0.0, -11.01, 27.6], [-0.01, -12.85, 29.14], [-1.59, -10.08, 7.51], [-1.59, -8.25, 9.06], [-1.59, -10.08, 10.62], [-3.18, -11.01, 13.65], [-3.18, -9.17, 15.21], [-3.18, -11.01, 16.76], [-3.18, -9.17, 19.86], [-1.59, -10.09, 21.41], [-3.18, -9.17, 22.97], [-1.58, -10.1, 26.04], [-1.58, -8.27, 27.58], [-1.59, -10.09, 29.15], [-3.18, -7.33, 7.51], [-3.18, -5.5, 9.06], [-3.18, -7.33, 10.62], [-4.77, -8.26, 13.65], [-4.77, -6.42, 15.21], [-4.77, -8.26, 16.76], [-4.77, -6.42, 19.86], [-3.18, -7.34, 21.41], [-4.77, -6.42, 22.97], [-3.17, -7.36, 26.02], [-3.15, -5.52, 27.56], [-3.16, -7.34, 29.14], [-4.77, -10.08, 7.51], [-4.77, -8.25, 9.06], [-4.77, -10.08, 10.62], [0.0, -11.01, 13.65], [0.0, -9.17, 15.21], [-6.36, -11.01, 16.76], [0.0, -9.17, 19.86], [-4.77, -10.09, 21.41], [-6.36, -9.17, 22.97], [-4.76, -10.1, 26.04], [-4.75, -8.27, 27.59], [-4.76, -10.1, 29.16], [-0.0, -7.33, 7.51], [-0.0, -5.5, 9.06], [-0.0, -7.33, 10.62], [-1.59, -8.26, 13.65], [-1.59, -6.42, 15.21], [-1.59, -8.26, 16.76], [-1.59, -6.42, 19.86], [0.0, -7.34, 21.41], [-1.59, -6.42, 22.97], [-6.34, -7.37, 26.02], [-6.33, -5.52, 27.54], [-6.34, -7.33, 29.13], [-1.59, -4.58, 7.51], [-1.59, -2.74, 9.06], [-1.59, -4.58, 10.62], [-3.18, -5.5, 13.65], [-3.18, -3.67, 15.21], [-3.18, -5.5, 16.76], [-3.18, -3.67, 19.86], [-1.59, -4.59, 21.41], [-3.18, -3.67, 22.97], [-1.57, -4.59, 26.0], [-1.58, -2.76, 27.58], [-1.55, -4.61, 29.11], [-3.18, -1.83, 7.51], [-3.18, -16.5, 9.06], [-3.18, -1.82, 10.62], [-4.77, -2.75, 13.65], [-4.77, -0.92, 15.21], [-4.77, -2.75, 16.76], [-4.77, -0.92, 19.86], [-3.18, -1.83, 21.41], [-4.77, -0.92, 22.97], [-3.16, -1.84, 26.02], [-3.17, -0.01, 27.59], [-3.16, -1.85, 29.14], [-4.77, -4.58, 7.51], [-4.77, -2.74, 9.06], [-4.77, -4.58, 10.62], [0.0, -5.5, 13.65], [0.0, -3.67, 15.21], [-6.36, -5.5, 16.76], [0.0, -3.67, 19.86], [-4.77, -4.59, 21.41], [-6.36, -3.67, 22.97], [-4.74, -4.59, 26.01], [-4.75, -2.75, 27.57], [-4.74, -4.6, 29.1], [-0.0, -1.83, 7.51], [-0.0, -16.5, 9.06], [-0.0, -1.82, 10.62], [-1.59, -2.75, 13.65], [-1.59, -0.92, 15.21], [-1.59, -2.75, 16.76], [-1.59, -0.92, 19.86], [0.0, -1.83, 21.41], [-1.59, -0.92, 22.97], [-6.35, -1.84, 26.03], [-6.35, -0.01, 27.59], [-6.35, -1.85, 29.14], [-1.59, -15.58, 7.51], [-1.59, -13.75, 9.06], [-1.59, -15.58, 10.62], [-3.18, 0.0, 13.65], [-3.18, -14.68, 15.21], [-3.18, -16.51, 16.76], [-3.18, -14.68, 19.86], [-1.59, -15.59, 21.41], [-3.18, -14.68, 22.97], [-1.58, -15.6, 26.04], [-1.6, -13.77, 27.59], [-1.59, -15.6, 29.15], [-4.77, -15.58, 7.51], [-4.77, -13.75, 9.06], [-4.77, -15.58, 10.62], [0.0, 0.0, 13.65], [0.0, -14.68, 15.21], [-6.36, -16.51, 16.76], [0.0, -14.68, 19.86], [-4.77, -15.59, 21.41], [-6.36, -14.68, 22.97], [-4.76, -15.61, 26.03], [-4.77, -13.77, 27.57], [-4.76, -15.61, 29.14], [-4.26, -9.3, 56.26], [-1.09, -8.29, 56.47], [-6.22, -6.83, 55.08], [-0.88, -2.89, 54.29], [-4.11, -3.94, 54.22], [-5.7, -8.12, 53.14], [-2.57, -6.95, 53.15], [-3.59, -2.56, 52.34], [-2.06, -3.93, 51.11], [-5.27, -5.29, 50.99], [-0.2, -9.43, 50.05], [-3.41, -8.06, 49.93], [-1.89, -6.69, 48.7], [-2.95, -2.86, 47.97], [-6.19, -3.97, 47.81], [-1.29, -8.11, 46.87], [-4.53, -6.98, 46.71], [-5.58, -2.55, 45.98], [-4.06, -3.93, 44.75], [-0.92, -5.29, 44.63], [-2.2, -9.43, 43.69], [-5.41, -8.06, 43.58], [-3.89, -6.69, 42.35], [-4.95, -2.86, 41.62], [-1.84, -3.97, 41.45], [-3.29, -8.11, 40.51], [-0.17, -6.98, 40.36], [-1.23, -2.55, 39.62], [-6.07, -3.93, 38.4], [-2.92, -5.29, 38.28], [-4.2, -9.43, 37.33], [-1.06, -8.06, 37.22], [-5.92, -6.7, 35.95], [-0.59, -2.79, 35.23], [-3.82, -4.05, 35.26], [-5.36, -8.13, 34.12], [-2.22, -7.07, 33.93], [-3.41, -2.58, 33.45], [-2.15, -3.91, 31.94], [-5.32, -5.18, 32.28], [-4.26, -1.04, 56.26], [-1.09, -0.04, 56.47], [-6.22, -15.08, 55.08], [-0.88, -11.15, 54.29], [-4.11, -12.2, 54.22], [-5.7, -16.37, 53.14], [-2.57, -15.21, 53.15], [-3.59, -10.81, 52.34], [-2.06, -12.19, 51.11], [-5.27, -13.55, 50.99], [-0.2, -1.17, 50.05], [-3.41, -16.32, 49.93], [-1.89, -14.95, 48.7], [-2.95, -11.11, 47.97], [-6.19, -12.22, 47.81], [-1.29, -16.36, 46.87], [-4.53, -15.24, 46.71], [-5.58, -10.81, 45.98], [-4.06, -12.19, 44.75], [-0.92, -13.55, 44.63], [-2.2, -1.17, 43.69], [-5.41, -16.32, 43.58], [-3.89, -14.95, 42.35], [-4.95, -11.11, 41.62], [-1.84, -12.22, 41.45], [-3.29, -16.36, 40.51], [-0.17, -15.24, 40.36], [-1.23, -10.81, 39.62], [-6.07, -12.19, 38.4], [-2.92, -13.55, 38.28], [-4.2, -1.17, 37.33], [-1.06, -16.32, 37.22], [-5.89, -14.93, 36.01], [-0.51, -11.08, 35.23], [-3.72, -12.29, 35.17], [-5.28, -16.36, 34.2], [-2.11, -15.32, 33.95], [-3.18, -10.94, 33.29], [-1.62, -12.24, 32.08], [-4.9, -13.56, 32.11]], "largest_force_eV_per_A": 0.031}, "run_times": ["structure search with the learned potential PET-MAD and D3 (224 atoms): 402 s on 16 vCPUs (AMD EPYC).", "r²SCAN+rVV10 potentials and edges of a bulk crystal in our DFT code, 2 runs (3 to 10 atoms): 9 to 10 s each on 16 vCPUs (AMD EPYC).", "HSE06 band edges of a bulk crystal in our DFT code, 2 runs (3 to 10 atoms): 17 to 28 s each on 16 vCPUs (AMD EPYC).", "r²SCAN+rVV10 relaxation of a slab in our DFT code (224 atoms): 610 s on 60 vCPUs (Intel Xeon).", "r²SCAN+rVV10 single point of a slab in our DFT code (224 atoms): 202 s on 60 vCPUs (Intel Xeon).", "r²SCAN+rVV10 relaxation of a slab in our DFT code, 2 runs (80 to 144 atoms): 83 to 144 s each on 16 vCPUs (AMD EPYC, Intel Xeon).", "r²SCAN+rVV10 single point of a slab in our DFT code, 2 runs (80 to 144 atoms): 112 to 170 s each on 16 vCPUs (Intel Xeon)."]}